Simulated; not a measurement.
{"film": "amorphous In–Ga oxide (In:Ga = 1:1)", "defect": "one H in an oxygen vacancy", "series": "Single H atoms in oxygen vacancies in amorphous In–Ga oxide (In:Ga = 1:1), from site to site", "method": "Plane-wave PAW DFT in our DFT code, at the one k-point (¼, ¼, ¼) and at the film's own fixed lattice. r²SCAN found the structures, with the middle of a smooth cutoff at 330 eV in the searches and then at 540 eV. HSE06, DD-PBE0 and HISS are single points at those structures, at 510 eV. DD-PBE0 has 1/ε∞ = 0.275 of exact exchange, by the film's calculated ε∞, and HISS is a double range-separated hybrid. An even number of electrons was relaxed without spin, and then tested for a lower magnetic state in r²SCAN, but in the hybrids only at saddles with a narrow gap. \"HSE06, relaxed\" is no single point, but has each structure converged again in HSE06. At each charge DFT relaxed starting structures about the site, and for a full shell that stayed there a learned potential proposed more. The lowest form at the site was taken, which needn't be the lowest in the cell. Where hops were searched, it then settled, step by step, into any lower minimum that it reaches with its electrons kept, either over less than 0.2 eV or, if that minimum is no hop away, by a way no higher than its lowest hop. Values are for the settled form unless they say otherwise. Only forms with the H on metal were searched, and a hydroxyl beside trapped electrons may lie lower. Further electrons count as the defect's if a metal within 4.2 Å of the H has a good share of them, so their trap may be a new bond beside it. Some starts at −1 moved metals or an O by 1 to 3 Å to make room for one, and how fast such a form arises is unknown. The learned potential followed up only the first round of those starts, and only where that gave a new or lower form. A hop moves an O or H by over 1.5 Å to another site, or changes what an H is bonded to. It keeps any trapped electrons at every minimum and saddle on its way, and in r²SCAN has a barrier back of at least 0.15 eV. Its barrier is r²SCAN's highest saddle over the start, with no zero-point energy or correction for images. Where it has several, those within 0.1 eV of that one were tested too, and some lower ones, as where its prefactor is large. Its rate adds the waiting time over any of them that lengthens the wait by a quarter or more in some method. An untested one may still be the slowest. A rate is along that one way, and counts no time in any minimum but the start. A hop's end may fall further. A single hop may be undone, so these aren't the activation energies of diffusion. Climbing-image nudged elastic bands (NEBs) ran towards the likeliest neighbouring minima. A saddle was sought at each hump, and any that converged was relaxed down both sides, until saddles, or NEBs with no hump, joined the two ends, or a few rounds had run. The lowest hops found are given, with each sort of end in turn. Rates are from harmonic transition-state theory with quantum modes and no thermal expansion, times Skodje and Truhlar's tunnelling factor for a parabolic barrier. A prefactor is one saddle's rate divided by exp(−barrier/kT), so it includes the zero-point energy, which the barrier leaves out. Every method's rate has r²SCAN's prefactor, in which any other mode within 15 cm⁻¹ of zero counts as 15. The modes are the whole cell's, at the lower cutoff. Structures and charges are r²SCAN's. In, Ga and Zn count as bonded to O within 2.65, 2.35 and 2.5 Å, and to H within 2.45, 2.2 and 2.25. A bond to O is broken or made if it passes that by 0.15 Å on both sides. Coordinates are in Å from the O, the vacant site, the H or the middle of two H.", "film's_making": "The film is modelled by 8 cubic, periodic and stoichiometric cells of 180 atoms, with no surface and no hydrogen of their own. A learned potential cooled each from a melt, at 10 K/ps from 1,900 to 700 K, at no pressure. r²SCAN relaxed the cells to zero pressure, though a cube keeps a shear stress of about 1 GPa, and aged them: it put a vacancy (neutral, and +2) or a proton at each O, or a hydride beside each metal atom, relaxed, undid that and relaxed again, and kept any form that was over 0.04 eV lower with no O–O or metal–metal bond. A wider search can still find lower ones. A sputtered or ALD film isn't made so, and its structure may differ.", "known_errors": "At 34 sites r²SCAN's search was repeated with twice the effort and another seed. Of their 50 lowest barriers, 37 stayed within 0.05 eV. The rest moved by a median of 24%, and three several-fold, mostly as the defect began in another form. At the full cutoff and with opposite finite differences, 12 hops' r²SCAN prefactors moved by 0.08 of a decade (root mean square; 20%), but the harmonic approximation itself wasn't tested. Converged again in cells eight times as large, in r²SCAN at the lower cutoff, 61 barriers moved by 0.10 eV (root mean square; 12% of their mean), and most where the defect rearranges the film widely. Nine more had saddles whose filled level lay over r²SCAN's conduction edge or within 0.3 eV of it, and at least four of those ionised. Even with their electrons kept at the defect, the nine fell by 25% on average (17% in HSE06 at those structures), and two by over 75%. At the same structures, 31 r²SCAN barriers differed in VASP by 0.05 eV (root mean square; 6%). Against the RPA at the same structures, 36 barriers of defects with H were on average 12% lower in r²SCAN, and 7 to 8% in HSE06 and DD-PBE0, while HISS's scattered by 12%. For 24 of bare vacancies, the root mean square difference was 5% in HSE06 and DD-PBE0, 10% in r²SCAN and 14% in HISS.", "lab_check": "We found no measured barrier or rate that is known to be this defect's, so these values are unchecked. Models of films' anneals and transistors' drift that were built on like calculations have missed their tests against measurements.", "cell": {"atoms": "In36 Ga36 O108", "side_Å": 13.31, "film's_density_g/cm³": 6.02}, "site": "cell 4, site 131 (In2Ga), an O that was chosen at random, apart from its cell's others", "charges": [{"charge": "+1", "start": {"vacant_O_site_in_the_perfect_film": {"its_metals_(and_how_many_O_each_has)": "Ga at 1.83 Å (4 O), In at 2.09 Å (5 O), In at 2.10 Å (6 O)", "Bader_charge_e": -1.29, "electron's_potential_energy_over_the_mean_at_O_eV": 0.13}, "hydrogen_is": "H on metal", "hydrogen": [{"nearest_O_Å": 2.575, "its_metals": "In at 1.88 Å (5 O), In at 2.00 Å (5 O)", "Bader_charge_e": -0.42}]}, "search": "84 relaxations at neighbouring places, 24 NEBs and 26 saddles", "ionising": "It can give electrons to the conduction band, as it becomes a hydroxyl. In r²SCAN the lowest such way found has its top 1.39 eV over the start. That is only an upper bound, and has no rate, since the band lies well over its true edge at this k-point.", "hops": "None with a converged saddle and its electrons trapped all the way was found within about 3 eV, which doesn't show that there is none."}], "note_on_the_runs": "A run of rough relaxations has up to four, with the time of all and the steps of the longest.", "run_times": ["rough r²SCAN relaxations of a search, in our DFT code, 29 runs (180 atoms): 332 to 798 s each on 8 vCPUs (AMD EPYC).", "rough r²SCAN bands, with their saddles and descents, in our DFT code, 24 runs (180 atoms): 156 to 2,472 s each on 8 vCPUs (AMD EPYC, Intel Xeon).", "r²SCAN saddle search and single point, in our DFT code (180 atoms): 386 s on 8 vCPUs (AMD EPYC)."]}